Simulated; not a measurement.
{"reaction": "WH2F4 + H2 → WH3F3 + HF", "what": "Hydrogenolysis in the gas: one H of H2 takes the place of F on W, and that leaves with the other.", "about": "One reaction of two uncharged molecules in the gas. The first is a precursor for atomic layer or chemical vapour deposition, a fragment of one or the product of its earlier exchanges, and the other a co-reactant, etchant, by-product or radical that it may meet. Such reactions run where doses overlap, and are only analogues of those on a surface. The reaction was listed by rule, so the same pair may react faster in another way, and its molecules may never have been made. Each is taken as a monomer, though some, such as BH3 and many of Al's, dimerise. Formulas show which atoms are joined, and no multiple bonds.", "method": {"program": "PySCF 2.15.1, in Gaussian basis sets with density fitting. Elements beyond Kr have scalar-relativistic core potentials, and lighter ones no relativity.", "search": "The learned potential OrbMol-v2 searched each molecule's shapes, conformers and spins. It sought the path from random guesses with the bonds half made, and by drawing the free molecules together, and followed each saddle down on both sides. Isomers of one complex are taken to interconvert freely.", "structures": "The lowest few forms of each molecule and the lowest path's saddles were relaxed in ωB97X-D3(BJ), in def2-TZVP with def2-SVP on C and H. So were that path's intermediates, and the reactants' complex and the deepest one where the potential binds them by over 34 kJ/mol, in one whole spin. That functional also gave the harmonic vibrations (by finite differences), the dipoles, the Mayer bond orders and the Hirshfeld charges, whose free atoms are spherical, spin-restricted Hartree–Fock ones. A structure that is marked as repeated is ωB97X-V's instead, as are its vibrations.", "energies": "Single points on those structures in def2-TZVPD, with no counterpoise correction. ωB97M-V is the main method, and each molecule has the spin that is lowest in it. Open shells are unrestricted, and so is a singlet saddle, pair's complex or molecule with a partly filled d shell, where ωB97X-D3(BJ) finds that lower. Those states were tested for stability only in that functional, from which the others start. The d⁰ molecules of Cr, Ru and Os were tested too, unless a doubt says otherwise, but are taken as open shells only where all four functionals prefer that by 8 kJ/mol or more, since exact exchange favours it. Other singlet molecules are restricted and untested. r²SCAN has no exact exchange, and usually puts barriers too low. Spin–orbit coupling is left out, but for the levels of free O, OH and halogen atoms, which are from separate first-order PBE0 runs in our DFT code.", "CCSD(T)": "On restricted Hartree–Fock orbitals with a frozen core, in def2-TZVPP, plus MP2's change on going to def2-QZVPP. It isn't extrapolated to a complete basis. Transition metals' outer s and p shells, and the d shells of Ga to Br and In to I, are correlated in these valence bases with no counterpoise correction, which overbinds their saddles and complexes (by up to 26 kJ/mol, or 39%, in a few tests in MP2).", "thermal_terms": "Ideal gases at 1 bar, of rigid rotors with unscaled harmonic vibrations, each in one conformer. The entropy of modes under about 100 cm⁻¹ is damped by Grimme's formula. All the methods share these terms."}, "known_errors": ["Against measurements on small molecules, ωB97M-V missed three of our five marks. Its reaction enthalpies are off by 7 kJ/mol on average (8%) in 27 cases with no transition metal, which passed, and by 20 (24%) in 14 with one, which missed. Its 16 rates of abstraction are off threefold on average, which passed. Its 12 other rates are off twentyfold, and their changes between like cases by 106%, which missed. The worst are its only two of transition metals: Ti(NMe2)4 with NH3 is ten million times too slow, for no known reason, and Fe(CO)4 with H2, which changes spin, 20,000 times too fast. Its 20 activation energies are off by 7 kJ/mol (42%), which missed. In that order CCSD(T), which lacks that Ti case, is off by 6%, 16%, elevenfold, eightfold and 21%. Four more cases have no calculated rate. Nearly all the rates are of silanes and germanes, and none is of Mo, W, Ru, Rh or Ir, nor of an exchange between centres, a silylation, an addition to an oxo or a transfer of O.", "In 47 random cases with a rate, most of them small, a separate search from other random starts gave one over ten times higher in 1 (2%), by 300,000 times, and over ten times lower in 2.", "DFT refines only the potential's lowest saddle for a stage, unless that fails. "], "molecules": {"WH2F4": {"spin": "singlet", "reacting_bonds": ["W–F 1.86 Å, order 1.04"], "charges_e": ["W +0.83"], "dipole_D": 0.91, "symmetry_number": 2}, "H2": {"spin": "singlet", "reacting_bonds": ["H–H 0.76 Å, order 1.00"], "dipole_D": 0.0, "symmetry_number": 2}, "WH3F3": {"spin": "singlet", "reacting_bonds": ["W–H 1.72 Å, order 0.82"], "charges_e": ["W +0.69"], "dipole_D": 1.42, "symmetry_number": 1}, "HF": {"spin": "singlet", "reacting_bonds": ["H–F 0.93 Å, order 0.97"], "dipole_D": 1.9, "symmetry_number": 1}}, "reaction_enthalpy_at_298_K_kJ_mol": {"ωB97M-V": 70.1, "PW6B95-D3(BJ)": 78.4, "PBE0-D3(BJ)": 70.6, "r²SCAN-D4": 100.4, "CCSD(T)": 63.4, "range": "37.0 kJ/mol, 48% of their mean size", "signs": "agree"}, "of_which_zero_point_kJ_mol": 8.7, "reaction_entropy_at_298_K_J_mol_K": 37.1, "ωB97M-V_reaction_free_energy_at_1_bar_kJ_mol": {"100 °C": 56.3, "200 °C": 52.8, "300 °C": 49.4, "400 °C": 46.2}, "paths": [{"whole_spin": "singlet", "tries": 192, "path": "The lowest found, which DFT didn't confirm whole, so it has no rate. A lower one may exist.", "stages": [{"repeated": "So it was repeated in ωB97X-V, which gave any structure and vibrations here.", "no_saddle_in_DFT": "The potential has one between the reactants' complex and the products' complex. DFT converged one from it, but its descents didn't reach those minima.", "electronic_energy_of_the_potentials_saddle_over_the_free_reactants_kJ_mol": {"ωB97M-V": 91.4, "PW6B95-D3(BJ)": 98.2, "PBE0-D3(BJ)": 86.4, "r²SCAN-D4": 91.8, "range": "11.8 kJ/mol, 13% of their mean size", "signs": "agree"}}]}], "doubts": ["Some of these results are doubtful; see the notes after them."], "notes_on_the_results": {"doubts": ["In DFT a singlet complex of the two, or a descent from their saddle, relaxed to a form with a new H–H bond, which isn't listed. So the pair may lose H2 instead of giving these products."]}, "run_times": ["search over shapes, conformers and spins, with the learned potential OrbMol-v2, 4 runs (2 to 7 atoms): 12 to 19 s each on 4 vCPUs (AMD EPYC, Intel Xeon).", "ωB97X-D3(BJ) relaxations and vibrations, and single points in four functionals, in PySCF, 4 runs (7 atoms): 117 to 595 s each on 8 vCPUs (AMD EPYC).", "search for forms with the ligands in other places, with the learned potential OrbMol-v2, 2 runs (7 atoms): 33 to 34 s each on 4 vCPUs (Intel Xeon).", "ωB97X-D3(BJ) relaxations and vibrations, and single points in four functionals, in PySCF, 2 runs (2 atoms): 8 to 10 s each on 4 vCPUs (AMD EPYC).", "search for a reaction's path, with the learned potential OrbMol-v2, 2 runs (9 atoms): 116 to 192 s each on 16 vCPUs (Intel Xeon).", "ωB97X-D3(BJ) saddle search and vibrations, and single points in four functionals, in PySCF (9 atoms): 1,411 s on 8 vCPUs (AMD EPYC).", "ωB97X-V saddle search and vibrations, and single points in four functionals, in PySCF (9 atoms): 4,558 s on 16 vCPUs (Intel Xeon).", "CCSD(T) in a triple-zeta basis, and MP2 in that and a quadruple-zeta one, in PySCF, 2 runs (7 atoms): 212 to 315 s each on 8 vCPUs (AMD EPYC).", "CCSD(T) in a triple-zeta basis, and MP2 in that and a quadruple-zeta one, in PySCF, 2 runs (2 atoms): 4 s each on 4 vCPUs (AMD EPYC)."]}